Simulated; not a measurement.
{"series": "Paramagnetic pairs with Mo on a site of In in bixbyite In₂O₃, at the charge +1", "what_changes": "its partner (a small v is a vacancy)", "about": "These values are gathered from the members' own records, and the series may have further members that aren't given here. A pair of members is compared in the methods that have both. The methods disagree on it if two put it in opposite orders, each by more than any stated margin, and it's otherwise too close to tell if one is within that margin. Signs are counted likewise. A percentage is null where the mean size is within the margin. Agreement between methods doesn't show that they're right.", "quantities": [{"quantity": "the principal hyperfine coupling of ¹¹⁵In, for the shell and along the axis where it's largest in HSE06, in MHz", "methods_and_checks": ["These are calculated by DFT in VASP, in HSE06, a dielectric-dependent PBE0, r²SCAN and PBEsol, all at HSE06's static structure, with no spin–orbit coupling. Even in the hybrids, a small isotropic part can be off by tens of per cent or more for that reason, as each record's tests on radicals show. Each cell has one k-point. For the same spin density a coupling goes as 1/S. Against measured couplings, HSE06's median error in size was 7% for nuclei other than transition-metal guests' own, which passed our check, and 39% for those, which missed it: d³ and d⁵ ions were too small, and the d⁷ and d⁸ ions of Co, Ni and Cu too large."], "members": [{"member": "Al_In, S = 1", "note": "on site 1 of In's 2 kinds (6 O at a mean 2.18 Å in the crystal) and site 2 of In's 2 kinds (6 O at a mean 2.19 Å in the crystal)", "HSE06": 119.0, "DD-PBE0": 121.0, "r²SCAN": 161.0, "PBEsol": 229.0}, {"member": "F_i, S = 1/2", "note": "on site 2 of In's 2 kinds (6 O at a mean 2.19 Å in the crystal). In PBEsol this coupling differs between the one k-point and a mesh by 19% of the larger.", "HSE06": 148.0, "DD-PBE0": 151.0, "r²SCAN": 194.0, "PBEsol": 299.0}, {"member": "Ga_In, S = 1", "note": "on site 1 of In's 2 kinds (6 O at a mean 2.18 Å in the crystal) and site 2 of In's 2 kinds (6 O at a mean 2.19 Å in the crystal)", "HSE06": 115.0, "DD-PBE0": 118.0, "r²SCAN": 146.0, "PBEsol": 199.0}, {"member": "Mg_In, S = 1/2", "note": "on site 1 of In's 2 kinds (6 O at a mean 2.18 Å in the crystal) and site 2 of In's 2 kinds (6 O at a mean 2.19 Å in the crystal). In PBEsol this coupling differs between the one k-point and a mesh by 25% of the larger.", "HSE06": 247.0, "DD-PBE0": 253.0, "r²SCAN": 331.0, "PBEsol": 514.0}, {"member": "N_O, S = 1/2", "note": "on site 2 of In's 2 kinds (6 O at a mean 2.19 Å in the crystal). In PBEsol this coupling differs between the one k-point and a mesh by 11% of the larger.", "HSE06": 204.0, "DD-PBE0": 208.0, "r²SCAN": 268.0, "PBEsol": 289.0}, {"member": "v_In, S = 1/2", "note": "on site 1 of In's 2 kinds (6 O at a mean 2.18 Å in the crystal) and site 2 of In's 2 kinds (6 O at a mean 2.19 Å in the crystal); never the lowest charge", "HSE06": -150.0, "DD-PBE0": -150.0, "r²SCAN": -172.0, "PBEsol": -142.0}], "agreement": {"margin": 1.0, "all methods": {"on_each_member's_sign": {"agree": 6, "disagree": 0}, "on_each_pair's_order": {"agree": 14, "disagree": 1}}, "DD-PBE0 against HSE06": {"on_each_member's_sign": {"agree": 6, "disagree": 0}, "on_each_pair's_order": {"agree": 15, "disagree": 0}, "mean_difference": 3.0, "mean_absolute_difference_as_percent_of_the_mean_size": 1.8, "mean_absolute_difference_in_changes_between_members_as_percent_of_their_mean_size": 1.6}, "r²SCAN against HSE06": {"on_each_member's_sign": {"agree": 6, "disagree": 0}, "on_each_pair's_order": {"agree": 15, "disagree": 0}, "mean_difference": 40.8, "mean_absolute_difference_as_percent_of_the_mean_size": 29.4, "mean_absolute_difference_in_changes_between_members_as_percent_of_their_mean_size": 27.8}, "PBEsol against HSE06": {"on_each_member's_sign": {"agree": 6, "disagree": 0}, "on_each_pair's_order": {"agree": 14, "disagree": 1}, "mean_difference": 118.0, "mean_absolute_difference_as_percent_of_the_mean_size": 71.7, "mean_absolute_difference_in_changes_between_members_as_percent_of_their_mean_size": 66.7}}}, {"quantity": "the principal hyperfine coupling of ¹⁷O, for the shell and along the axis where it's largest in HSE06, in MHz", "methods_and_checks": ["These are calculated by DFT in VASP, in HSE06, a dielectric-dependent PBE0, r²SCAN and PBEsol, all at HSE06's static structure, with no spin–orbit coupling. Even in the hybrids, a small isotropic part can be off by tens of per cent or more for that reason, as each record's tests on radicals show. Each cell has one k-point. For the same spin density a coupling goes as 1/S. Against measured couplings, HSE06's median error in size was 7% for nuclei other than transition-metal guests' own, which passed our check, and 39% for those, which missed it: d³ and d⁵ ions were too small, and the d⁷ and d⁸ ions of Co, Ni and Cu too large."], "members": [{"member": "Al_In, S = 1", "note": "on site 1 of In's 2 kinds (6 O at a mean 2.18 Å in the crystal) and site 2 of In's 2 kinds (6 O at a mean 2.19 Å in the crystal)", "HSE06": 6.66, "DD-PBE0": 6.53, "r²SCAN": 3.85, "PBEsol": 3.76}, {"member": "F_i, S = 1/2", "note": "on site 2 of In's 2 kinds (6 O at a mean 2.19 Å in the crystal)", "HSE06": -16.6, "DD-PBE0": -16.5, "r²SCAN": -19.9, "PBEsol": -13.7}, {"member": "Ga_In, S = 1", "note": "on site 1 of In's 2 kinds (6 O at a mean 2.18 Å in the crystal) and site 2 of In's 2 kinds (6 O at a mean 2.19 Å in the crystal)", "HSE06": 6.47, "DD-PBE0": 6.33, "r²SCAN": 3.41, "PBEsol": 2.46}, {"member": "Mg_In, S = 1/2", "note": "on site 1 of In's 2 kinds (6 O at a mean 2.18 Å in the crystal) and site 2 of In's 2 kinds (6 O at a mean 2.19 Å in the crystal)", "HSE06": -18.4, "DD-PBE0": -18.3, "r²SCAN": -22.6, "PBEsol": -19.4}, {"member": "N_O, S = 1/2", "note": "on site 2 of In's 2 kinds (6 O at a mean 2.19 Å in the crystal)", "HSE06": -14.8, "DD-PBE0": -14.8, "r²SCAN": -19.6, "PBEsol": -15.1}, {"member": "v_In, S = 1/2", "note": "on site 1 of In's 2 kinds (6 O at a mean 2.18 Å in the crystal) and site 2 of In's 2 kinds (6 O at a mean 2.19 Å in the crystal); never the lowest charge", "HSE06": -302.0, "DD-PBE0": -300.0, "r²SCAN": -324.0, "PBEsol": -200.0}], "agreement": {"margin": 1.0, "all methods": {"on_each_member's_sign": {"agree": 6, "disagree": 0}, "on_each_pair's_order": {"agree": 13, "disagree": 1, "too_close_to_tell": 1}}, "DD-PBE0 against HSE06": {"on_each_member's_sign": {"agree": 6, "disagree": 0}, "on_each_pair's_order": {"agree": 14, "disagree": 0, "too_close_to_tell": 1}, "mean_difference": 0.322, "mean_absolute_difference_as_percent_of_the_mean_size": 0.7, "mean_absolute_difference_in_changes_between_members_as_percent_of_their_mean_size": 0.7}, "r²SCAN against HSE06": {"on_each_member's_sign": {"agree": 6, "disagree": 0}, "on_each_pair's_order": {"agree": 13, "disagree": 0, "too_close_to_tell": 2}, "mean_difference": -6.7, "mean_absolute_difference_as_percent_of_the_mean_size": 11.0, "mean_absolute_difference_in_changes_between_members_as_percent_of_their_mean_size": 6.3}, "PBEsol against HSE06": {"on_each_member's_sign": {"agree": 6, "disagree": 0}, "on_each_pair's_order": {"agree": 13, "disagree": 1, "too_close_to_tell": 1}, "mean_difference": 16.1, "mean_absolute_difference_as_percent_of_the_mean_size": 31.0, "mean_absolute_difference_in_changes_between_members_as_percent_of_their_mean_size": 33.8}}}]}